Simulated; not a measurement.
{"material": "P6₃/m Si₃N₄(10-10) on P-3m1 Ge₂Sb₂Te₅(0001)", "family": "junctions of semiconductors and insulators", "design": {"substrate": "Ge2Sb2Te5", "film": "Si3N4", "fit": 1}, "method": "One abrupt interface between two stoichiometric slabs in vacuum, at 0 K, with the film strained to the substrate. Indices are on the axes of each space group's standard setting. Each crystal was relaxed beforehand in r²SCAN+rVV10 in VASP. The learned potential PET-MAD ranked its faces and endings, and with D3 chose the arrangement, and but for magnetic metals and some other magnets set the film's thinning and inner displacements and each slab's far face, which DFT holds as they are. r²SCAN+rVV10 in our DFT code (PAW, 480 eV, dipole correction) relaxed up to 6 Å on each side of the interface, and the same atoms of each slab alone, for up to three pairs of endings. The values are those of the pair with the highest work of separation less the cost of its two cuts, which is the potential's less what the bare slabs gain in DFT. Band edges are those of the unstrained bulk crystals in HSE06, plus any spin–orbit shift from r²SCAN in VASP, lined up by the atoms' potentials in each slab's middle, and followed to the interface along any field there.", "check_against_measurements": {"summary": "The valence offsets were compared with published measurements on 103 pairs, whatever face was measured, and the conduction offsets on 40, many of them derived from measured gaps. They were 0.91 and 0.93 eV off (root mean square). Half of the valence offsets were within 0.38 eV, but 19 missed by over 1 eV, and the worst by 3.9 eV. Sorted afterwards, those with a face that is said to be made neutral by a partly filled plane, or with a warning of a field, did no better than predicting no change, and those with a gap of over 6 eV were about 1.2 eV off. The work and the dipole are unchecked. About a fifth of the library was added after this comparison: most of its magnets, ordered alloys and semimetals, every crystal of over 24 atoms, and those with Pr, Nd or a noble gas.", "properties": {"valence offset": {"bar": "missed, with a mean error in a change of 0.92 eV, against a bar of 0.35 and 1.76 for predicting no change", "least_change_taken_as_resolved": "0.95 eV"}, "conduction offset": {"bar": "missed, with a mean error in a change of 0.70 eV, against a bar of 0.35 and 1.42 for predicting no change", "least_change_taken_as_resolved": "0.95 eV"}}}, "warnings": ["Spin–orbit coupling may close or invert Ge₂Sb₂Te₅'s gap, which these edges don't allow for, so they may be out by a few tenths of an eV.", "Ge₂Sb₂Te₅ is a small ordered cell, which stands for a crystal whose mixed atoms are usually disordered. Its gap and band edges may differ from a random one's by a few tenths of an eV.", "Nothing tests how far the two crystals would react in time, or whether this interface could be grown. Other faces, endings or oxygen contents can give very different values."], "caution": "Some of these results are doubtful; see the notes after them.", "substrate": {"formula": "Ge2Sb2Te5", "space_group": "P-3m1", "lattice_lengths_A": [4.243, 4.243, 17.33], "face": "(0001)", "cells_in_the_ending": 1, "outer_planes_before_relaxing": "Te, Sb at 1.7 Å", "on_the_relaxed_bare_face": "each element's outermost atom lies at a depth of 0.0 Å for Te, 1.7 Å for Sb and 5.4 Å for Ge", "hse06_gap_eV": 0.33, "r2scan_rvv10_gap_without_spin_orbit_coupling_eV": 0.37, "spin_orbit_coupling_included": true, "bare_ionisation_energy_eV": 4.69, "bare_electron_affinity_eV": 4.36}, "film": {"formula": "Si3N4", "space_group": "P6_3/m", "lattice_lengths_A": [7.597, 7.597, 2.903], "face": "(10-10)", "cells_in_the_ending": 1, "outer_planes_before_relaxing": "Si, N₃ at 0.6 Å, Si at 1.1 Å, Si at 1.5 Å", "on_the_relaxed_bare_face": "each element's outermost atom lies at a depth of 0.0 Å for N and 0.6 Å for Si", "note": "The lattice lengths are the unstrained crystal's, and the bare levels the strained film's.", "hse06_gap_eV": 5.79, "r2scan_rvv10_gap_without_spin_orbit_coupling_eV": 4.97, "spin_orbit_coupling_included": false, "bare_ionisation_energy_eV": 8.4, "bare_electron_affinity_eV": 2.61}, "fit": "3 cells of Si₃N₄(10-10) on 4 of Ge₂Sb₂Te₅(0001), with [1-210] along [1-100], in 62.4 Å² and 198 atoms; the film is strained by −2.5% and −3.3% in the plane and +2.2% along its normal", "values": {"valence_offset_eV": -1.85, "conduction_offset_eV": 3.6, "work_of_separation_J_per_m2": 0.83, "shortest_distance_across_A": 2.1, "interface_dipole_eV": 1.85, "alignment": "straddling (type I), with the lower conduction edge in Ge₂Sb₂Te₅ and the higher valence edge in Ge₂Sb₂Te₅"}, "standard_errors": {"valence_offset_eV": 0.06, "conduction_offset_eV": 0.06, "interface_dipole_eV": 0.06}, "definitions": {"valence_offset_eV": "The film's valence edge less the substrate's.", "conduction_offset_eV": "The film's conduction edge less the substrate's.", "work_of_separation_J_per_m2": "The energy to part the interface into two relaxed slabs, with the film still strained.", "shortest_distance_across_A": "The shortest distance between an atom of the substrate and one of the film.", "interface_dipole_eV": "How far joining raises the film's levels against the substrate's, from where a common vacuum level puts them.", "standard_errors": "Rough allowances for tied endings, a field in a slab, charge in r²SCAN's bands or a semimetal's gap on the k-mesh. They aren't statistical, and leave out the method's own error."}, "search": ["the learned potential PET-MAD, with D3's dispersion, relaxed 32 placings, and has a work of separation of 0.71 J/m² for this one", "Ge₂Sb₂Te₅ ends, before relaxing and in one cell of its face, in Te, Sb at 1.7 Å", "Si₃N₄ ends, before relaxing and in one cell of its face, in Si, N₃ at 0.6 Å, Si at 1.1 Å, Si at 1.5 Å"], "other_endings": [], "bonding": "shortest distance across 2.10 Å (N–Te, the film's atom first); contacts within 1.17 times their covalent radii and 0.7 Å of both atoms' shortest: N–Te 3.2 per nm² at 2.10 Å, Si–Te 4.8 per nm² at 2.50–2.66 Å", "structure": {"cell_A": [[0.0, 7.35, 0.0], [-8.487, 0.0, 0.0], [0.0, 0.0, 67.2]], "symbols": "Te Sb Te Ge Te Ge Te Sb Te Te Sb Te Ge Te Ge Te Sb Te Te Sb Te Ge Te Ge Te Sb Te Te Sb Te Ge Te Ge Te Sb Te Te Sb Te Ge Te Ge Te Sb Te Te Sb Te Ge Te Ge Te Sb Te Te Sb Te Ge Te Ge Te Sb Te Te Sb Te Ge Te Ge Te Sb Te Si N N N Si Si N N Si Si N N N Si Si N N N Si Si N N Si Si N N N Si Si N N N Si Si N N Si Si N N N Si Si N N N Si Si N N Si Si N N N Si Si N N N Si Si N N Si Si N N N Si Si N N N Si Si N N Si Si N N N Si Si N N N Si Si N N Si Si N N N Si Si N N N Si Si N N Si Si N N N Si Si N N N Si Si N N Si Si N N N Si", "substrate_atoms": 72, "positions_from_the_learned_potential_A": [[-2.12, 1.23, 7.37], [-4.24, 0.0, 9.07], [-4.24, 2.45, 11.09], [-2.12, 1.22, 12.75], [-4.24, -0.0, 14.47], [-4.24, 2.45, 16.19], [-2.12, 1.22, 17.85], [-4.24, -0.0, 19.88], [-4.24, 2.45, 21.58], [-2.12, 1.22, 24.69], [-4.24, -0.0, 26.39], [-4.24, 2.45, 28.42], [-2.12, 1.22, 30.08], [-4.24, -0.0, 31.8], [-4.24, 2.45, 33.52], [-2.1, 1.24, 35.19], [-4.25, 7.21, 37.29], [-4.25, 2.36, 39.05], [-4.24, 4.9, 7.37], [-6.36, 3.68, 9.07], [-6.36, 6.13, 11.09], [-4.24, 4.9, 12.75], [-6.36, 3.67, 14.47], [-6.36, 6.12, 16.19], [-4.24, 4.9, 17.85], [-6.36, 3.67, 19.88], [-6.36, 6.12, 21.58], [-4.24, 4.9, 24.69], [-6.36, 3.67, 26.39], [-6.36, 6.12, 28.42], [-4.24, 4.9, 30.08], [-6.36, 3.67, 31.8], [-6.36, 6.12, 33.52], [-4.24, 4.94, 35.17], [-6.31, 3.87, 37.11], [-6.35, 6.1, 39.07], [-6.36, 1.23, 7.37], [-8.48, 0.0, 9.07], [-8.48, 2.45, 11.09], [-6.36, 1.22, 12.75], [0.0, 0.0, 14.47], [0.0, 2.45, 16.19], [-6.36, 1.22, 17.85], [0.0, 0.0, 19.88], [0.0, 2.45, 21.58], [-6.36, 1.22, 24.69], [0.0, 0.0, 26.39], [0.0, 2.45, 28.42], [-6.36, 1.22, 30.08], [0.0, 0.0, 31.8], [0.0, 2.45, 33.52], [-6.39, 1.24, 35.19], [-0.0, 7.23, 37.28], [-0.0, 2.46, 38.73], [-8.48, 4.9, 7.37], [-2.12, 3.68, 9.07], [-2.12, 6.13, 11.09], [0.0, 4.9, 12.75], [-2.12, 3.67, 14.47], [-2.12, 6.12, 16.19], [0.0, 4.9, 17.85], [-2.12, 3.67, 19.88], [-2.12, 6.12, 21.58], [0.0, 4.9, 24.69], [-2.12, 3.67, 26.39], [-2.12, 6.12, 28.42], [0.0, 4.9, 30.08], [-2.12, 3.67, 31.8], [-2.12, 6.12, 33.52], [-0.0, 4.84, 35.26], [-2.19, 3.87, 37.11], [-2.14, 6.09, 39.07], [-4.25, 3.13, 59.22], [-5.66, 6.53, 59.7], [-5.66, 3.76, 59.83], [-4.25, 1.52, 58.91], [-5.66, 0.53, 58.78], [-5.66, 5.21, 58.8], [-4.24, 4.58, 57.81], [-5.66, 0.0, 57.11], [-4.24, 7.28, 56.18], [-4.25, 4.35, 56.01], [-5.66, 3.49, 55.58], [-4.24, 1.22, 55.08], [-4.24, 5.87, 55.23], [-5.66, 2.03, 54.63], [-4.24, 6.17, 53.53], [-5.66, 2.26, 52.92], [-5.66, 6.96, 53.0], [-4.24, 4.64, 52.75], [-5.66, 3.83, 52.25], [-5.66, 0.91, 51.88], [-4.24, 0.85, 50.91], [-5.66, 3.67, 50.53], [-4.24, 3.62, 49.55], [-4.24, 0.69, 49.18], [-5.66, 7.23, 48.68], [-4.24, 4.92, 48.43], [-4.24, 2.26, 48.51], [-5.66, 5.71, 47.91], [-4.24, 2.49, 46.8], [-5.66, 5.94, 46.2], [-5.66, 3.29, 46.3], [-4.25, 0.97, 46.03], [-5.67, 0.17, 45.53], [-5.66, 4.57, 45.16], [-4.25, 4.49, 44.19], [-5.69, 0.03, 43.82], [-4.25, 7.21, 42.87], [-4.25, 4.47, 42.44], [-5.67, 3.61, 41.95], [-4.25, 1.28, 41.91], [-4.25, 5.98, 41.77], [-5.62, 2.06, 41.36], [-7.08, 3.13, 59.22], [-0.01, 6.53, 59.7], [-0.0, 3.76, 59.83], [-7.07, 1.52, 58.91], [-0.0, 0.53, 58.78], [-0.0, 5.21, 58.8], [-7.07, 4.58, 57.81], [-0.0, 0.0, 57.11], [-7.07, 7.28, 56.18], [-7.07, 4.35, 56.01], [-0.0, 3.49, 55.58], [-7.07, 1.22, 55.08], [-7.07, 5.87, 55.23], [-0.0, 2.03, 54.63], [-7.07, 6.17, 53.53], [-0.0, 2.26, 52.92], [-0.0, 6.96, 53.0], [-7.07, 4.64, 52.75], [-0.0, 3.83, 52.25], [-0.0, 0.91, 51.88], [-7.07, 0.85, 50.91], [-0.0, 3.67, 50.53], [-7.07, 3.62, 49.55], [-7.07, 0.69, 49.18], [-0.0, 7.23, 48.68], [-7.07, 4.92, 48.43], [-7.07, 2.26, 48.51], [-0.0, 5.71, 47.91], [-7.07, 2.49, 46.8], [-0.0, 5.95, 46.19], [-0.0, 3.29, 46.3], [-7.08, 0.97, 46.04], [-0.0, 0.18, 45.51], [-0.0, 4.57, 45.17], [-7.07, 4.48, 44.21], [-0.0, 0.12, 43.78], [-7.08, 7.26, 42.8], [-7.08, 4.44, 42.46], [-0.0, 3.57, 42.0], [-7.06, 1.24, 41.62], [-7.1, 5.95, 41.79], [-0.0, 2.07, 41.29], [-1.42, 3.13, 59.22], [-2.83, 6.53, 59.7], [-2.83, 3.76, 59.83], [-1.42, 1.52, 58.91], [-2.83, 0.53, 58.78], [-2.83, 5.21, 58.8], [-1.42, 4.58, 57.81], [-2.83, 0.0, 57.11], [-1.42, 7.28, 56.18], [-1.42, 4.35, 56.01], [-2.83, 3.49, 55.58], [-1.42, 1.22, 55.08], [-1.42, 5.87, 55.23], [-2.83, 2.03, 54.63], [-1.42, 6.17, 53.53], [-2.83, 2.26, 52.92], [-2.83, 6.96, 53.0], [-1.42, 4.64, 52.75], [-2.83, 3.83, 52.25], [-2.83, 0.91, 51.88], [-1.42, 0.85, 50.91], [-2.83, 3.67, 50.53], [-1.42, 3.62, 49.55], [-1.42, 0.69, 49.18], [-2.83, 7.23, 48.68], [-1.42, 4.92, 48.43], [-1.42, 2.26, 48.51], [-2.83, 5.71, 47.91], [-1.42, 2.49, 46.8], [-2.83, 5.94, 46.2], [-2.83, 3.29, 46.3], [-1.41, 0.97, 46.04], [-2.83, 0.16, 45.53], [-2.83, 4.57, 45.16], [-1.42, 4.48, 44.21], [-2.81, 0.03, 43.82], [-1.42, 7.26, 42.8], [-1.41, 4.45, 42.46], [-2.82, 3.61, 41.95], [-1.44, 1.24, 41.62], [-1.39, 5.95, 41.79], [-2.88, 2.06, 41.36]], "relaxed_positions_A": [[-2.12, 1.23, 7.37], [-4.24, 0.0, 9.07], [-4.24, 2.45, 11.09], [-2.12, 1.22, 12.75], [-4.24, 0.0, 14.47], [-4.24, 2.45, 16.19], [-2.12, 1.22, 17.85], [-4.24, 0.0, 19.88], [-4.24, 2.45, 21.58], [-2.12, 1.22, 24.69], [-4.24, 0.0, 26.39], [-4.24, 2.45, 28.42], [-2.12, 1.22, 30.08], [-4.24, 0.0, 31.8], [-4.24, 2.45, 33.52], [-2.13, 1.19, 35.12], [-4.27, 6.89, 37.18], [-4.24, 2.39, 38.92], [-4.24, 4.9, 7.37], [-6.36, 3.68, 9.07], [-6.36, 6.13, 11.09], [-4.24, 4.9, 12.75], [-6.36, 3.67, 14.47], [-6.36, 6.12, 16.19], [-4.24, 4.9, 17.85], [-6.36, 3.67, 19.88], [-6.36, 6.12, 21.58], [-4.24, 4.9, 24.69], [-6.36, 3.67, 26.39], [-6.36, 6.12, 28.42], [-4.24, 4.9, 30.08], [-6.36, 3.67, 31.8], [-6.36, 6.12, 33.52], [-4.24, 4.85, 35.06], [-6.2, 4.28, 37.17], [-6.35, 6.09, 39.77], [-6.36, 1.23, 7.37], [-8.48, 0.0, 9.07], [-8.48, 2.45, 11.09], [-6.36, 1.22, 12.75], [0.0, 0.0, 14.47], [0.0, 2.45, 16.19], [-6.36, 1.22, 17.85], [0.0, 0.0, 19.88], [0.0, 2.45, 21.58], [-6.36, 1.22, 24.69], [0.0, 0.0, 26.39], [0.0, 2.45, 28.42], [-6.36, 1.22, 30.08], [0.0, 0.0, 31.8], [0.0, 2.45, 33.52], [-6.35, 1.18, 35.13], [-0.01, 7.02, 38.02], [0.0, 2.47, 38.67], [-8.48, 4.9, 7.37], [-2.12, 3.68, 9.07], [-2.12, 6.13, 11.09], [0.0, 4.9, 12.75], [-2.12, 3.67, 14.47], [-2.12, 6.12, 16.19], [0.0, 4.9, 17.85], [-2.12, 3.67, 19.88], [-2.12, 6.12, 21.58], [0.0, 4.9, 24.69], [-2.12, 3.67, 26.39], [-2.12, 6.12, 28.42], [0.0, 4.9, 30.08], [-2.12, 3.67, 31.8], [-2.12, 6.12, 33.52], [0.0, 4.87, 35.27], [-2.28, 4.27, 37.18], [-2.16, 6.09, 39.78], [-4.24, 3.24, 59.16], [-5.66, 6.64, 59.63], [-5.65, 3.87, 59.77], [-4.24, 1.63, 58.85], [-5.65, 0.64, 58.71], [-5.65, 5.32, 58.73], [-4.24, 4.69, 57.75], [-5.65, 0.11, 57.05], [-4.24, 7.4, 56.12], [-4.24, 4.46, 55.95], [-5.65, 3.6, 55.52], [-4.24, 1.33, 55.01], [-4.24, 5.98, 55.17], [-5.65, 2.14, 54.57], [-4.24, 6.28, 53.46], [-5.65, 2.37, 52.86], [-5.65, 7.07, 52.93], [-4.24, 4.75, 52.69], [-5.65, 3.95, 52.19], [-5.65, 1.02, 51.81], [-4.24, 0.96, 50.84], [-5.65, 3.78, 50.46], [-4.24, 3.73, 49.49], [-4.24, 0.8, 49.12], [-5.65, 7.34, 48.62], [-4.24, 5.03, 48.37], [-4.24, 2.37, 48.45], [-5.65, 5.82, 47.84], [-4.24, 2.6, 46.74], [-5.65, 6.05, 46.14], [-5.65, 3.4, 46.23], [-4.24, 1.08, 45.96], [-5.66, 0.27, 45.46], [-5.65, 4.69, 45.1], [-4.24, 4.59, 44.13], [-5.67, 0.11, 43.74], [-4.24, 7.3, 42.77], [-4.24, 4.53, 42.38], [-5.66, 3.67, 41.91], [-4.24, 1.34, 41.78], [-4.24, 6.03, 41.71], [-5.59, 2.15, 41.2], [-7.07, 3.24, 59.16], [0.0, 6.64, 59.63], [0.0, 3.87, 59.77], [-7.07, 1.63, 58.85], [0.0, 0.64, 58.71], [0.01, 5.32, 58.73], [-7.07, 4.69, 57.75], [0.01, 0.11, 57.05], [-7.07, 7.4, 56.12], [-7.07, 4.46, 55.95], [0.0, 3.6, 55.52], [-7.07, 1.33, 55.01], [-7.07, 5.98, 55.17], [0.01, 2.14, 54.57], [-7.07, 6.28, 53.46], [0.0, 2.37, 52.86], [0.0, 7.07, 52.93], [-7.07, 4.75, 52.69], [0.01, 3.95, 52.19], [0.01, 1.02, 51.81], [-7.07, 0.96, 50.84], [0.01, 3.78, 50.46], [-7.07, 3.73, 49.49], [-7.07, 0.8, 49.12], [0.01, 7.34, 48.62], [-7.07, 5.03, 48.37], [-7.07, 2.37, 48.45], [0.01, 5.82, 47.84], [-7.07, 2.6, 46.74], [0.01, 6.06, 46.13], [0.0, 3.4, 46.23], [-7.07, 1.08, 45.96], [0.0, 0.28, 45.44], [0.01, 4.69, 45.11], [-7.07, 4.62, 44.13], [0.0, 0.17, 43.7], [-7.06, 7.39, 42.74], [-7.07, 4.49, 42.41], [0.0, 3.65, 41.94], [-7.05, 1.34, 41.55], [-7.08, 6.03, 41.73], [0.0, 2.16, 41.14], [-1.41, 3.24, 59.16], [-2.83, 6.64, 59.63], [-2.82, 3.87, 59.77], [-1.41, 1.63, 58.85], [-2.82, 0.64, 58.71], [-2.82, 5.32, 58.73], [-1.41, 4.69, 57.75], [-2.82, 0.11, 57.05], [-1.41, 7.4, 56.12], [-1.41, 4.46, 55.95], [-2.82, 3.6, 55.52], [-1.41, 1.33, 55.01], [-1.41, 5.98, 55.17], [-2.82, 2.14, 54.57], [-1.41, 6.28, 53.46], [-2.82, 2.37, 52.86], [-2.82, 7.07, 52.93], [-1.41, 4.75, 52.69], [-2.82, 3.95, 52.19], [-2.82, 1.02, 51.81], [-1.41, 0.96, 50.84], [-2.82, 3.78, 50.46], [-1.41, 3.73, 49.49], [-1.41, 0.8, 49.12], [-2.82, 7.34, 48.62], [-1.41, 5.03, 48.37], [-1.41, 2.37, 48.45], [-2.82, 5.82, 47.84], [-1.41, 2.6, 46.74], [-2.82, 6.05, 46.14], [-2.82, 3.4, 46.23], [-1.41, 1.08, 45.96], [-2.82, 0.27, 45.46], [-2.83, 4.69, 45.1], [-1.41, 4.62, 44.13], [-2.81, 0.11, 43.74], [-1.42, 7.39, 42.73], [-1.41, 4.49, 42.41], [-2.81, 3.67, 41.91], [-1.43, 1.34, 41.55], [-1.4, 6.03, 41.73], [-2.88, 2.15, 41.2]], "largest_force_eV_per_A": 0.057}, "notes_on_the_results": {"warnings": ["The slab of Si₃N₄ carries a field, by which its levels are put 0.40 eV higher at the interface than in its middle. The values are less sure for that."]}, "run_times": ["structure search with the learned potential PET-MAD and D3 (198 atoms): 449 s on 16 vCPUs (AMD EPYC).", "r²SCAN+rVV10 potentials and edges of a bulk crystal in our DFT code, 2 runs (9 to 14 atoms): 7 to 9 s each on 16 vCPUs (AMD EPYC).", "HSE06 band edges of a bulk crystal in our DFT code, 2 runs (9 to 14 atoms): 12 to 17 s each on 16 vCPUs (AMD EPYC).", "r²SCAN+rVV10 relaxation of a slab in our DFT code, 4 runs (72 to 198 atoms): 48 to 2,466 s each on 16 vCPUs (AMD EPYC).", "r²SCAN+rVV10 single point of a slab in our DFT code, 3 runs (72 to 198 atoms): 148 to 698 s each on 16 vCPUs (AMD EPYC, Intel Xeon)."]}